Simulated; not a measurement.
{"film": "amorphous In–Sn oxide (In:Sn = 9:1)", "defect": "one H in an oxygen vacancy", "series": "Single H atoms in oxygen vacancies in amorphous In–Sn oxide (In:Sn = 9:1), from site to site", "method": "Plane-wave PAW DFT in our DFT code, at the one k-point (¼, ¼, ¼) and at the film's own fixed lattice. r²SCAN found the structures, with the middle of a smooth cutoff at 330 eV in the searches and then at 540 eV. HSE06, DD-PBE0 and HISS are single points at those structures, at 510 eV. DD-PBE0 has 1/ε∞ = 0.242 of exact exchange, by the film's calculated ε∞, and HISS is a double range-separated hybrid. An even number of electrons was relaxed without spin, and then tested for a lower magnetic state in r²SCAN, but in the hybrids only at saddles with a narrow gap. \"HSE06, relaxed\" is no single point, but has each structure converged again in HSE06. At each charge DFT relaxed starting structures about the site, and for a full shell that stayed there a learned potential proposed more. The lowest form at the site was taken, which needn't be the lowest in the cell. Where hops were searched, it then settled, step by step, into any lower minimum that it reaches with its electrons kept, either over less than 0.2 eV or, if that minimum is no hop away, by a way no higher than its lowest hop. Values are for the settled form unless they say otherwise. Only forms with the H on metal were searched, and a hydroxyl beside trapped electrons may lie lower, as one did by 1.1 eV in r²SCAN in a cell of amorphous SnO₂. Further electrons count as the defect's if a metal within 4.2 Å of the H has a good share of them, so their trap may be a new bond beside it. Some starts at −1 moved metals, an O or the H by 1 to 3 Å to make room for one, and how fast such a form arises is unknown. The learned potential followed up only the first round of those starts, and only where that gave a new or lower form. A hop moves an O or H by over 1.5 Å to another site, or changes what an H is bonded to. It keeps any trapped electrons at every minimum and saddle on its way, and in r²SCAN has a barrier back of at least 0.15 eV. Its barrier is r²SCAN's highest saddle over the start, with no zero-point energy or correction for images. Where it has several, those within 0.1 eV of that one were tested too, and some lower ones, as where its prefactor is large. Its rate adds the waiting time over any of them that lengthens the wait by a quarter or more in some method. An untested one may still be the slowest. A rate is along that one way, and counts no time in any minimum but the start. A hop's end may fall further. A single hop may be undone, so these aren't the activation energies of diffusion. Climbing-image nudged elastic bands (NEBs) ran towards the likeliest neighbouring minima. A saddle was sought at each hump, and any that converged was relaxed down both sides, until saddles, or NEBs with no hump, joined the two ends, or a few rounds had run. The lowest hops found are given, with each sort of end in turn. Rates are from harmonic transition-state theory with quantum modes and no thermal expansion, times Skodje and Truhlar's tunnelling factor for a parabolic barrier. A prefactor is one saddle's rate divided by exp(−barrier/kT), so it includes the zero-point energy, which the barrier leaves out. Every method's rate has r²SCAN's prefactor, in which any other mode within 15 cm⁻¹ of zero counts as 15. The modes are the whole cell's, at the lower cutoff. Structures and charges are r²SCAN's. A metal counts as bonded to O and to H within 2.65 and 2.45 Å for In and 2.6 and 2.35 Å for Sn. A bond to O is broken or made if it passes that by 0.15 Å on both sides. Coordinates are in Å from the O, the vacant site, the H or the middle of two H.", "film's_making": "The film is modelled by 6 cubic and periodic cells of 153 atoms, with no surface and no hydrogen of their own. They're fully oxidised (In at +3, Sn at +4), so no cation dopes them, and they have no carriers. A learned potential cooled each from a melt, at 30 K/ps from 1,900 to 700 K, at no pressure. Its cations began mixed at random, and cells so small can't show whether they would separate. 6 more of this film's cells were dropped for beginning to crystallise. r²SCAN relaxed the cells to zero pressure, though a cube keeps a shear stress, mostly of 1 to 2 GPa, and aged them: it put a vacancy (neutral, and +2) or a proton at each O, or a hydride beside each metal atom, relaxed, undid that and relaxed again, and kept forms that were over 0.04 eV lower with no O–O or metal–metal bond. A wider search can still find lower ones. A sputtered or ALD film isn't made so, and its structure may differ.", "known_errors": "A random sample of defects was repeated, across some tens of amorphous oxides of In or Sn with various other cations. At the same structures, 55 r²SCAN barriers differed in VASP by 0.04 eV (root mean square; 5% of their mean). Against the RPA at the same structures, 227 barriers differed by 14% of their mean in r²SCAN, 8% in HSE06, 7% in DD-PBE0 and 18% in HISS (root mean squares). On average r²SCAN's were 7% lower, and HISS's 7% higher. The following tests are of the same methods in amorphous In–Ga–Zn oxides, and not in this film. At 34 sites r²SCAN's search was repeated with twice the effort and another seed. Of their 50 lowest barriers, 37 stayed within 0.05 eV. The rest moved by a median of 24%, and three several-fold, mostly as the defect began in another form. At the full cutoff and with opposite finite differences, 12 hops' r²SCAN prefactors moved by 0.08 of a decade (root mean square; 20%), but the harmonic approximation itself wasn't tested. Converged again in cells eight times as large, in r²SCAN at the lower cutoff, 61 barriers moved by 0.10 eV (root mean square; 12% of their mean), and most where the defect rearranges the film widely. Nine more had saddles whose filled level lay over r²SCAN's conduction edge or within 0.3 eV of it, and at least four of those ionised. Even with their electrons kept at the defect, the nine fell by 25% on average (17% in HSE06 at those structures), and two by over 75%.", "lab_check": "Nothing that this method gives for defects in this film has been checked against measurements. Against six measured amorphous oxides with Sn or Mg, HSE06's gaps were on average 31% too narrow, and HISS's and DD-PBE0's 12 and 15% off (root mean squares). What follows is of the same method in oxides of In, Ga and Zn alone. We found no measured barrier or rate that is known to be this defect's, so these values are unchecked. Models of films' anneals and transistors' drift that were built on like calculations have missed their tests against measurements.", "cell": {"atoms": "In54 Sn6 O93", "side_Å": 12.66, "film's_density_g/cm³": 6.94}, "site": "cell 1, site 117 (In2Sn), an O that was chosen at random, apart from its cell's others", "charges": [{"charge": "+1", "start": {"vacant_O_site_in_the_perfect_film": {"its_metals_(and_how_many_O_each_has)": "Sn at 2.01 Å (5 O), In at 2.14 Å (6 O), In at 2.23 Å (6 O)", "Bader_charge_e": -1.3, "electron's_potential_energy_over_the_mean_at_O_eV": 0.55}, "hydrogen_is": "H on metal", "hydrogen": [{"nearest_O_Å": 2.542, "its_metals": "Sn at 1.81 Å (4 O), In at 2.25 Å (5 O)", "Bader_charge_e": -0.44}]}, "search": "36 relaxations at neighbouring places, 8 NEBs and 13 saddles", "ionising": "It can give electrons to the conduction band, as it becomes a hydroxyl. In r²SCAN the lowest such way found has its top 0.65 eV over the start. That is only an upper bound, and has no rate, since the band lies well over its true edge at this k-point. That way is lower than any hop that was found at this charge, so in r²SCAN it would probably ionise first.", "hops": [{"hop": "H moves among the metals", "saddles_on_the_way": 1, "H_moves_Å": [2.7], "film's_change": {"furthest_move": "O by 2.24 Å", "move_over_0.5_Å": "1 O", "bonds_broken": "2 In–O", "bonds_made": "3 In–O"}, "saddle": {"its_unstable_mode_moves_most": "O", "hydrogen": [{"nearest_O_Å": 2.395, "its_metals": "Sn at 1.77 Å (4 O), In at 2.28 Å (5 O)", "Bader_charge_e": -0.39}], "moving_O's_metals": "Sn at 2.05 Å (4 O), In at 2.18 Å (5 O), In at 2.31 Å (7 O)", "atoms_within_3.5_Å_of_the_moving_O_xyz": "O 0.00 0.00 0.00; Sn -0.58 -0.90 -1.75; In 2.00 0.73 -0.47; In -0.04 -0.32 2.29; H 1.03 -0.36 -2.22; O 1.90 0.67 1.78; O -2.05 0.17 1.83; In -1.71 2.03 0.81; O 1.40 2.69 -0.12; O -2.41 -1.58 -1.19; O 0.01 -2.84 -1.42; O -0.38 2.23 2.31; In 0.83 -3.16 0.52; O 1.46 -2.13 2.18", "imaginary_wavenumber_cm⁻¹": 82}, "end": {"hydrogen_is": "H on metal", "hydrogen": [{"nearest_O_Å": 2.36, "its_metals": "Sn at 1.93 Å (4 O), In at 2.04 Å (6 O), In at 2.38 Å (5 O)", "Bader_charge_e": -0.47}]}, "end_over_the_start_eV": {"r²SCAN": 0.55, "HSE06": 0.58, "DD-PBE0": 0.58, "HISS": 0.69, "HSE06, relaxed": 0.59}, "barrier_eV": {"r²SCAN": 0.94, "HSE06": 0.97, "DD-PBE0": 0.97, "HISS": 1.05, "HSE06, relaxed": 0.99}, "barrier's_range_across_methods": {"eV": 0.11, "percent_of_their_mean": 11}, "zero-point_change_eV": 0.0, "rates": {"100 °C": {"prefactor_THz": 2.5, "log10_of_the_rate_per_second": {"r²SCAN": -0.3, "HSE06": -0.7, "DD-PBE0": -0.7, "HISS": -1.7, "HSE06, relaxed": -1.0}, "range_in_decades": 1.4, "H's_rate_over_D's": 0.9}, "250 °C": {"prefactor_THz": 2.8, "log10_of_the_rate_per_second": {"r²SCAN": 3.4, "HSE06": 3.1, "DD-PBE0": 3.1, "HISS": 2.4, "HSE06, relaxed": 2.9}, "range_in_decades": 1.0, "H's_rate_over_D's": 0.9}, "400 °C": {"prefactor_THz": 3.0, "log10_of_the_rate_per_second": {"r²SCAN": 5.4, "HSE06": 5.2, "DD-PBE0": 5.2, "HISS": 4.6, "HSE06, relaxed": 5.1}, "range_in_decades": 0.8, "H's_rate_over_D's": 1.0}}}]}], "note_on_the_runs": "A run of rough relaxations has up to four, with the time of all and the steps of the longest.", "run_times": ["rough r²SCAN relaxations of a search, in our DFT code, 9 runs (153 atoms): 563 to 1,523 s each on 4 vCPUs (AMD EPYC, Intel Xeon).", "rough r²SCAN bands, with their saddles and descents, in our DFT code, 8 runs (153 atoms): 601 to 2,229 s each on 4 vCPUs (AMD EPYC, Intel Xeon).", "r²SCAN saddle search and single point, in our DFT code, 2 runs (153 atoms): 180 to 406 s each on 8 vCPUs (AMD EPYC, Intel Xeon).", "single points in HSE06, DD-PBE0, HISS, with the search for lower states, in our DFT code, 2 runs (153 atoms): 45 to 50 s each on one H100.", "HSE06 saddle search and single point, in our DFT code (153 atoms): 29 s on one H100.", "r²SCAN relaxation and single point, in our DFT code (153 atoms): 328 s on 8 vCPUs (Intel Xeon).", "HSE06 relaxation and single point, in our DFT code (153 atoms): 27 s on one H100.", "the whole cell's rough r²SCAN force constants, by finite differences, in our DFT code, 2 runs (153 atoms): 166 to 171 s each on one H100."]}